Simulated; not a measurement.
{"property": "cleavage with guests", "host": "NiAl", "host_structure": "B2", "plane": "(1 1 0)", "guest": "Ge on Al sites", "coverage": "2.16 per nm², which is 1 in 4 of the plane's own cells", "series": ["The cleavage of B2 NiAl on (1 1 0), with guests on Al sites, 1 in 4 cells", "The cleavage of B2 NiAl on (1 1 0), with Ge on Al sites"], "definition": "The guests lie in an ordered sheet at the cut. The work of separation is the energy to part the crystal at a cut, per unit area, and so is the sum of the two new faces' energies. The rigid one moves the two sides apart with no atom relaxed, and the traction is its slope with the opening. The relaxed work's change for each guest is the guest's energy on the new face less that in the crystal, which is the segregation energy in Rice and Wang's theory of embrittlement. A negative one weakens the crystal. The number of guests is fixed, as in a fast fracture, and every cell is neutral. The relaxed work takes them from their lowest form in the crystal to their lowest on a face, and the rigid one parts the crystal as it has relaxed around them. The rigid values are those of one cut. The cut one layer further along, or one that leaves the guests on the other half, can be weaker. Other defects of the same atoms in the crystal, such as an interstitial guest beside a vacancy, weren't searched, and may be lower. The z axis is the plane's normal, so a slab's upper face is (1 1 0).", "method": "r²SCAN in VASP 6.6.1 (a patched build), on 56 sites that are 14.2 Å thick, in a cell of 7.01 × 7.01 Å at 71°, with about 12.5 Å of vacuum once they're apart. The learned potential PET-MAD ranked the plane's cuts, of which r²SCAN's lowest was taken, and searched the clean faces for a reconstruction in this cell. It then relaxed the guest from the faces' outermost Al sites, and from each sort of Al site in the crystal, in 22 relaxations. r²SCAN relaxed the lowest forms, and every value and structure here is DFT's. In the crystal the plane's lattice and the cell's lean were held, and its height relaxed on the coarser mesh, so the traction at no opening isn't quite zero. The guest was given no moment of its own in its relaxations. In the guest's relaxations, the host's own atoms were given moments only on a face whose clean form has some. Proposed forms in which a layer peels off were left out, since in a metastable crystal they begin another phase. So were clean faces on which the search's heat or hard shakes had put an atom on another element's site, or sunk one metal below another, which takes diffusion. The slab's middle, with 8 of its atoms, was held as in the crystal. The rest was relaxed on 15 k-points, and the energy is on 36 k-points, with Methfessel–Paxton smearing of 0.2 eV and, where its faces differ, a dipole correction. A relaxation had that only if the slab has a gap and its two vacuum levels differ by over 1 eV. The closed cell has the same points in the plane, and its cut was opened by lengthening its third vector, with fewer points along that as it opens, which can move the curve's tail by up to 3% of the work. All values are from plane waves to 600 eV and the PAW datasets Ni_sv_GW, Al and Ge_d_GW. Stresses were corrected for the basis's Pulay stress. Moments, parallel on each face, were tried on any d elements among the atoms that lose bonds. A magnetic state is given if it's over 4 meV lower, so where moments are just setting in, a traction can be too high by a few per cent of the peak. PBEsol, RPBE and r²SCAN+rVV10 repeated the key energies, and the traction at r²SCAN's peak, as single points on its structures, strained to their own lattices, but for r²SCAN+rVV10, which is on r²SCAN's. The other functionals had the starting moments of r²SCAN's magnetic states, and tried no others. Bader's charges are from critic2. Neighbours are listed out to 3.02 Å, or to 1.22 times the nearest one's distance if that is more, and gaps are those on the k-mesh. There is no spin–orbit coupling, zero-point motion or temperature.", "known_errors": "Values of this sort haven't been checked against measurements. In a few tests, a finer k-mesh, a thicker slab or single points in a second code, our DFT code, moved a guest's change in the relaxed work by about 0.01 eV, or under 1% of its cell's work. A harder search of 9 random cases moved none by over 0.01 eV. Those forms are included, but a face, or a guest on a site, may have a lower one too. The changes in the rigid work and the traction depend far more on the guest's form, and on how it lies to the cut: with N in AlN, two equally low forms give the first as 0.0 and −1.0 eV. ", "change_in_the_relaxed_work_eV_per_guest": {"r2SCAN": -0.88, "PBEsol": -0.79, "RPBE": -0.89, "r2SCAN+rVV10": -0.83}, "agreement_on_that_change": "The methods agree on the sign. They span 0.1 eV, or 12% of their mean size.", "change_in_the_relaxed_work_percent": {"r2SCAN": -8.6, "PBEsol": -7.5, "RPBE": -10.3, "r2SCAN+rVV10": -7.2}, "change_in_the_rigid_work_eV_per_guest": {"r2SCAN": -0.85, "PBEsol": -0.74, "RPBE": -0.81, "r2SCAN+rVV10": -0.8}, "change_in_the_peak_traction_percent": {"r2SCAN": -7.1, "PBEsol": -5.8, "RPBE": -6.9, "r2SCAN+rVV10": -6.4}, "agreement_on_the_traction's_change": "The methods agree on the sign. They span 1.3 percentage points, or 20% of their mean size.", "relaxed_work_of_separation_J_per_m2": {"with_guests": {"r2SCAN": 3.25, "PBEsol": 3.35, "RPBE": 2.58, "r2SCAN+rVV10": 3.74}, "clean": {"r2SCAN": 3.55, "PBEsol": 3.62, "RPBE": 2.88, "r2SCAN+rVV10": 4.03}}, "peak_traction_GPa": {"with_guests": {"r2SCAN": 26.0, "PBEsol": 25.4, "RPBE": 21.3, "r2SCAN+rVV10": 27.2}, "clean": {"r2SCAN": 28.0, "PBEsol": 27.0, "RPBE": 22.9, "r2SCAN+rVV10": 29.0}}, "cut": {"bonds_broken_in_the_cell": "16 Ni–Al of 2.48 Å, 8 Ni–Ni of 2.86 Å, 8 Al–Al of 2.86 Å", "outermost_atoms": "4 Ni + 4 Al on both faces", "gap_between_its_atomic_planes_ang": 2.02}, "perfect_crystal_r2SCAN": {"space_group": "Pm-3m (221)", "conventional_cell_to_which_the_indices_refer": {"a_ang": 2.86}, "atoms": [{"element": "Ni", "neighbours_ang": "8 Al at 2.477, 6 Ni at 2.860", "bader_charge_e": -1.86}, {"element": "Al", "neighbours_ang": "8 Ni at 2.477, 6 Al at 2.860", "bader_charge_e": 1.86}]}, "guest_in_the_crystal_r2SCAN": {"distance_from_the_cut's_middle_ang": 1.01, "neighbours_ang": "8 Ni at 2.451, 4 Al at 2.892, 2 Al at 2.903", "bader_charge_e": -0.11, "expansion_along_the_normal_ang": 0.0, "starts_on_the_coarser_mesh": [{"start": "one of the search's", "ended": "as the one given"}], "structure": {"cell_ang": [[5.721, -4.045, 0.0], [5.721, 4.045, 0.0], [0.0, -2.023, 14.161]], "atoms_ang": ["Ni 0.001 2.025 1.018", "Al -1.430 0.023 1.035", "Ni 0.003 4.043 3.037", "Al -1.430 2.022 3.044", "Ni 0.001 6.065 5.054", "Al -1.430 4.045 5.059", "Ni 0.001 8.093 7.079", "Al -1.430 6.069 7.078", "Ni 0.003 10.113 9.102", "Al -1.430 8.091 9.094", "Ni -0.011 12.133 11.150", "Al -1.430 10.090 11.103", "Ni -0.015 14.136 13.149", "Ni 2.871 2.025 0.988", "Al 1.430 0.002 1.009", "Ni 2.858 4.045 3.036", "Al 1.436 2.022 3.029", "Ni 2.859 6.066 5.059", "Al 1.430 4.044 5.058", "Ni 2.860 8.093 7.084", "Al 1.430 6.069 7.080", "Ni 2.858 10.115 9.101", "Al 1.436 8.091 9.109", "Ni 2.860 12.133 11.120", "Al 1.430 10.111 11.128", "Ni 2.875 14.181 13.150", "Al 1.473 12.136 13.149", "Ni 5.710 2.025 0.988", "Al 4.291 -0.020 1.035", "Ni 5.724 4.045 3.036", "Al 4.291 2.022 3.030", "Ni 5.722 6.066 5.059", "Al 4.291 4.043 5.057", "Ni 5.722 8.093 7.084", "Al 4.291 6.070 7.081", "Ni 5.724 10.115 9.101", "Al 4.291 8.091 9.107", "Ni 5.722 12.133 11.120", "Al 4.291 10.133 11.103", "Ni 5.706 14.181 13.150", "Al 4.291 12.136 13.149", "Ni 8.580 2.025 1.018", "Al 7.151 0.002 1.009", "Ni 8.579 4.043 3.037", "Al 7.145 2.022 3.029", "Ni 8.581 6.065 5.054", "Al 7.152 4.044 5.058", "Ni 8.580 8.093 7.079", "Al 7.152 6.069 7.080", "Ni 8.578 10.113 9.102", "Al 7.145 8.091 9.109", "Ni 8.592 12.133 11.150", "Al 7.151 10.111 11.128", "Ni 8.596 14.136 13.149", "Al 7.108 12.136 13.149", "Ge -1.430 12.136 13.149"]}}, "guest_on_a_face_r2SCAN": {"face": "upper", "height_over_the_host's_outermost_atom_ang": 0.11, "neighbours_ang": "4 Ni at 2.447, 2 Ni at 2.621, 2 Al at 2.912, 2 Al at 2.989", "bader_charge_e": -0.12, "work_function_eV": {"upper_face": 4.82, "lower_face": 4.86}, "starts_on_the_coarser_mesh": [{"start": "one of the search's", "ended": "as the one given"}], "structure": {"cell_ang": [[5.721, -4.045, 0.0], [5.721, 4.045, 0.0], [0.0, 0.0, 24.6]], "atoms_ang": ["Ni 0.000 2.024 6.355", "Al -1.430 0.000 6.175", "Ni 0.000 4.046 8.294", "Al -1.430 2.022 8.260", "Ni 0.000 6.067 10.274", "Al -1.430 4.046 10.299", "Ni 0.000 8.091 12.318", "Al -1.430 6.068 12.318", "Ni 0.005 10.118 14.354", "Al -1.430 8.091 14.331", "Ni -0.004 12.136 16.360", "Al -1.430 10.115 16.357", "Ni -0.029 14.125 18.298", "Ni 2.860 2.022 6.355", "Al 1.430 0.000 6.176", "Ni 2.861 4.046 8.296", "Al 1.430 2.023 8.260", "Ni 2.861 6.069 10.274", "Al 1.430 4.046 10.300", "Ni 2.860 8.091 12.318", "Al 1.430 6.068 12.318", "Ni 2.855 10.109 14.354", "Al 1.431 8.091 14.347", "Ni 2.880 12.136 16.346", "Al 1.430 10.113 16.392", "Ni 2.889 14.192 18.298", "Al 1.479 12.136 18.437", "Ni 5.721 2.022 6.355", "Al 4.291 0.000 6.174", "Ni 5.720 4.046 8.296", "Al 4.291 2.024 8.260", "Ni 5.721 6.069 10.274", "Al 4.291 4.046 10.300", "Ni 5.721 8.091 12.318", "Al 4.291 6.068 12.318", "Ni 5.726 10.109 14.354", "Al 4.291 8.091 14.339", "Ni 5.702 12.136 16.346", "Al 4.291 10.111 16.357", "Ni 5.692 14.192 18.298", "Al 4.291 12.136 18.447", "Ni 8.581 2.024 6.355", "Al 7.151 0.000 6.176", "Ni 8.581 4.046 8.294", "Al 7.151 2.023 8.260", "Ni 8.581 6.067 10.274", "Al 7.151 4.046 10.300", "Ni 8.581 8.091 12.318", "Al 7.151 6.068 12.318", "Ni 8.576 10.118 14.354", "Al 7.150 8.091 14.347", "Ni 8.586 12.136 16.360", "Al 7.151 10.113 16.392", "Ni 8.610 14.125 18.298", "Al 7.102 12.136 18.437", "Ge -1.430 12.136 18.560"]}}, "clean_slab_r2SCAN": {"work_function_eV": 4.87, "largest_move_from_the_crystal's_sites_ang": 0.11}, "rigid_opening_with_guests_r2SCAN": {"columns": ["opening_ang", "energy_J_per_m2", "traction_GPa"], "rows": ["0 | 0.0 | -0.06", "0.25 | 0.307 | 20.9", "0.45 | 0.786 | 25.9", "0.52 | 0.968 | 26.0", "0.65 | 1.306 | 25.4", "0.9 | 1.899 | 21.5", "1.4 | 2.729 | 11.8", "2.2 | 3.223 | 2.74", "apart | 3.451 | –"]}, "rigid_opening_clean_r2SCAN": {"columns": ["opening_ang", "energy_J_per_m2", "traction_GPa"], "rows": ["0 | 0.0 | 0.17", "0.25 | 0.322 | 21.9", "0.45 | 0.831 | 27.7", "0.52 | 1.025 | 28.0", "0.65 | 1.386 | 27.3", "0.9 | 2.027 | 23.4", "1.4 | 2.935 | 13.7", "2.2 | 3.5 | 3.41", "apart | 3.744 | –"]}, "run_times": ["r²SCAN relaxation of the crystal, in VASP (2 atoms): 230 s on 16 vCPUs (AMD EPYC).", "a search of cuts and their faces on the learned potential PET-MAD (14 atoms): 77 s on 16 vCPUs (AMD EPYC).", "r²SCAN relaxation of a slab, in VASP (14 atoms): 1,736 s on 16 vCPUs (AMD EPYC).", "r²SCAN trial of moments, in VASP (14 atoms): 523 s on 16 vCPUs (AMD EPYC).", "r²SCAN relaxation of a slab, from a shake, in VASP (14 atoms): 1,610 s on 16 vCPUs (AMD EPYC).", "a search of faces in a wider cell on the learned potential PET-MAD (56 atoms): 253 s on 16 vCPUs (Intel Xeon).", "r²SCAN relaxation of a slab, in VASP, 3 runs (56 atoms): 1,291 to 4,840 s each on 32 vCPUs (AMD EPYC).", "r²SCAN trial of moments, in VASP (56 atoms): 5,514 s on 32 vCPUs (Intel Xeon).", "r²SCAN relaxation of a slab, from a shake, in VASP (56 atoms): 6,139 s on 32 vCPUs (AMD EPYC).", "a search of a guest's sites on the learned potential PET-MAD (56 atoms): 94 s on 16 vCPUs (AMD EPYC).", "r²SCAN single point of the closed cell, in VASP, 3 runs (56 atoms): 1,421 to 3,373 s each on 32 vCPUs (AMD EPYC).", "r²SCAN single point of a slab, in VASP, 4 runs (56 atoms): 3,327 to 9,611 s each on 32 vCPUs (AMD EPYC, Intel Xeon).", "r²SCAN single point of a partly opened cut, in VASP, 14 runs (56 atoms): 2,108 to 10,158 s each on 32 vCPUs (AMD EPYC, Intel Xeon).", "PBEsol relaxation of the crystal, in VASP (2 atoms): 21 s on 16 vCPUs (AMD EPYC).", "PBEsol single point of the closed cell, in VASP, 2 runs (56 atoms): 2,722 to 3,093 s each on 32 vCPUs (AMD EPYC, Intel Xeon).", "PBEsol single point of a slab, in VASP, 4 runs (56 atoms): 1,531 to 2,348 s each on 32 vCPUs (AMD EPYC).", "PBEsol single point of a partly opened cut, in VASP, 2 runs (56 atoms): 1,671 to 1,914 s each on 32 vCPUs (AMD EPYC, Intel Xeon).", "RPBE relaxation of the crystal, in VASP (2 atoms): 35 s on 16 vCPUs (AMD EPYC).", "RPBE single point of the closed cell, in VASP, 2 runs (56 atoms): 1,835 to 2,840 s each on 32 vCPUs (AMD EPYC).", "RPBE single point of a slab, in VASP, 4 runs (56 atoms): 2,106 to 3,228 s each on 32 vCPUs (AMD EPYC).", "RPBE single point of a partly opened cut, in VASP, 2 runs (56 atoms): 2,246 to 2,249 s each on 32 vCPUs (AMD EPYC).", "r²SCAN+rVV10 single point of the closed cell, in VASP, 2 runs (56 atoms): 1,613 to 3,172 s each on 32 vCPUs (AMD EPYC).", "r²SCAN+rVV10 single point of a slab, in VASP, 4 runs (56 atoms): 2,456 to 3,641 s each on 32 vCPUs (AMD EPYC, Intel Xeon).", "r²SCAN+rVV10 single point of a partly opened cut, in VASP, 2 runs (56 atoms): 2,231 to 2,606 s each on 32 vCPUs (AMD EPYC).", "r²SCAN relaxation of the crystal with its guest, in VASP (56 atoms): 3,535 s on 32 vCPUs (AMD EPYC)."]}